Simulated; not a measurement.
{"property": "local vibrational modes of a defect", "host": "α-quartz SiO₂", "formula": "SiO2", "defect": "N on a site of O paired with an interstitial F", "symbol": "N_O–F_i", "charge": "0", "space_group_of_the_host": "P3_221", "series": ["Local modes of N on a site of O paired with another defect, in α-quartz SiO₂", "Local modes of N_O–F_i in α-quartz SiO₂, by charge", "Local modes of N_O–F_i(0) across hosts"], "method": "Every value is calculated by DFT, and not measured, in the plane-wave PAW program VASP 6.6.1, and is in the meta-GGA r²SCAN unless it's under another method's name. The cell has 72 sites, on the lattice of r²SCAN in our DFT code, with one mean-value k-point, a cutoff of 500 eV and the PAW files F_GW_new, N_GW_new, O_GW_new and Si. Each run began with a rough one in PBEsol. The form and spin that it starts from were the lowest at this charge in HSE06, in a search of many sites, shapes and spins in our DFT code, on an earlier build, in which this charge is stable for some Fermi levels. That leaves out states whose carrier spreads into the host's bands. Such a search misses a lower form in about 4% of cases. r²SCAN relaxed that start, and moved each light atom (N#1 and F#2) by ±0.02 Å along three axes. The other force constants began as the perfect supercell's in r²SCAN, with guessed springs for new bonds. Those that a local mode needs were then calculated, by further moves along it, until at least 95% of it lay along calculated moves. That analysis is by our own code. To compare methods, the screened hybrid HSE06 and the GGAs PBEsol and RPBE were each set to relax the defect in that cell, and to move it there along the highest of those modes, up to three (only the highest of a degenerate set), allowing for a small change in their shape. All keep that one lattice. Each method's own would change its values. There is no dispersion term, spin–orbit coupling, temperature or zero-point expansion of the lattice.", "lab_check": "For modes of heavier atoms, r²SCAN passed a check against 45 measured lines in semiconductors, with none in an oxide. It found no mode for one. Its harmonic values of the rest were 2.0% off on average and 9% at worst, and its changes between defects in one host were 8% off, with the right sign in 269 of the 270 that were over 3%. HSE06 was about 2% off, and PBEsol and RPBE 3 to 4% too low. Over both H and heavier atoms, 45 isotope shifts were 4.6% off. Most of the measured lines were read in abstracts, reviews and tables, and no mode in a gap of the host's bands was among them.", "known_error": "In 95 defects in oxides, nitrides and other crystals with wide gaps, a cell of about twice this size changed local modes by 0.5% on average and 2.6% at most, but for one that relaxed otherwise. A 2×2×2 k-mesh changed those of about 120 defects by 0.2% on average and 3% at most. Harder PAW files at 950 eV changed 115 defects' modes by 0.5% on average and 7% at most. Moving every atom changed three defects' by at most 0.2%. A mode near a band's edge can count as local in one cell and not in another, and one can be missed if it's weakly localised, above all in a gap, or if it lies mostly on a displaced neighbour. Under 1,000 cm⁻¹ HSE06's values, which come from its forces, are now and then rough. ", "definitions": "A local mode here lies outside the perfect crystal's phonon bands (over 1% above their top, or in a gap and 2.5% clear of them), and has at least 30% of its kinetic energy on the light atoms and their neighbours. The defect's other atoms may have modes of their own, which are given apart, and only where they were calculated and lie over 2% above the bands. The point group is that of the atoms within about 3 Å of the defect, to 0.05 Å. Modes that it makes degenerate are given as one, at their mean, since the cell's shape and its k-points can split them, and can lower the point group too. Wavenumbers are harmonic unless they're called anharmonic, and are for each element's commonest isotope. Whether a mode shows in infrared absorption or Raman scattering isn't calculated. A light atom's force constants and own wavenumbers are with every other atom held, along its three principal axes, and aren't lines of a spectrum. Its quartiles are those of the wavenumbers among which its kinetic energy along that axis is shared once all atoms move. Inside the host's bands these are rough, since they rest mostly on the perfect crystal's force constants, and are no sharp lines. A small v is a vacancy.", "notes": ["In its shape's description a list of an atom's neighbours stops at twelve, so more can lie within its range of lengths."], "structure_in_r²SCAN": {"shape": "One N lies on a 2-fold site of O, with 1 F at 1.44 Å and 2 Si at 1.71 Å. One F lies between the sites, with 1 N at 1.44 Å, 7 O at 2.46 to 2.97 Å and 4 Si at 2.47 to 2.98 Å. Those two atoms are 1.44 Å apart.", "point_group": "C1", "atoms_Å": {"N#1": "0.000 0.000 0.000", "F#2": "-1.346 0.124 0.493", "Si#3": "-0.119 -1.265 -1.143", "Si#4": "0.989 1.155 0.787", "O#5": "-3.285 0.437 1.977", "O#6": "-3.237 1.704 -0.407", "Si#7": "-2.659 -0.935 2.563", "O#8": "0.022 2.297 1.378", "O#9": "-1.114 -0.793 -2.323", "O#10": "-2.594 -2.085 1.423", "O#11": "-0.693 -2.582 -0.410", "O#12": "-1.192 -0.675 3.191", "Si#13": "-4.152 1.081 0.771"}, "largest_force_left_eV/Å": 0.008}, "electrons_in_r²SCAN": {"net_spin_μB": 0, "least_gap_within_one_spin_at_the_k_point_eV": 4.81, "energies_of_other_net_spins_above_it_unrelaxed_eV": {"2 μB": 3.7}}, "top_of_the_host's_phonon_bands_in_r²SCAN": "1226 cm⁻¹, from the force constants of a perfect cell of 144 sites. Those lack the long-range field of the longest longitudinal optical waves, which may lie higher, or in a gap. Without that field a gap among the optical bands can also close, and a mode in it then isn't listed.", "local_modes": [{"r²SCAN_wavenumber_cm⁻¹": 979, "degeneracy": 1, "lies": "in the gap between the host's phonon bands, from 861 to 1062 cm⁻¹", "motion": "It's shared by N#1 and F#2.", "shares_of_its_kinetic_energy": {"N#1": 0.57, "F#2": 0.35, "Si#3": 0.03}, "moves_for_a_longest_of_1": {"N#1": "0.86 -0.23 -0.46", "F#2": "-0.63 0.08 0.24", "Si#3": "0.02 0.12 0.12", "Si#4": "-0.08 -0.04 -0.01", "O#8": "0.06 -0.09 -0.07", "O#9": "0.07 -0.01 0.03", "O#11": "0.04 0.04 -0.07"}, "changes_of_bonds_with_those_moves": {"N#1–F#2": 1.66, "N#1–Si#3": -0.58, "N#1–Si#4": -0.21, "F#2–O#5": -0.67, "F#2–Si#3": 0.38, "F#2–Si#4": 0.42, "F#2–O#6": -0.43, "F#2–Si#7": -0.45, "F#2–O#10": -0.32, "F#2–O#8": 0.11, "F#2–O#12": -0.17, "F#2–O#11": 0.28, "F#2–O#9": 0.28, "F#2–Si#13": -0.64}, "direction_of_N#1's_move": "63° from the c axis", "isotopes_in_r²SCAN": [{"change": "¹⁵N in place of ¹⁴N at N#1", "wavenumber_cm⁻¹": 961, "shift_cm⁻¹": -18.7}, {"change": "³⁰Si in place of ²⁸Si at Si#3", "wavenumber_cm⁻¹": 978, "shift_cm⁻¹": -1.0}], "by_method_cm⁻¹": {"r²SCAN": 979, "HSE06": 1059, "PBEsol": 981, "RPBE": 950}, "methods'_range_as_%_of_their_mean": 11.0}], "light_atoms_in_r²SCAN": [{"atom": "N#1", "neighbours_Å": {"F#2": 1.439, "Si#3": 1.709, "Si#4": 1.712}, "principal_axes": [{"axis": "-0.41 -0.72 -0.56", "force_constant_eV/Å²": 54.9, "own_wavenumber_cm⁻¹": 1033, "quartiles_cm⁻¹": [1080, 1100, 1150]}, {"axis": "-0.89 0.18 0.42", "force_constant_eV/Å²": 31.7, "own_wavenumber_cm⁻¹": 785, "quartiles_cm⁻¹": [380, 980, 980]}, {"axis": "0.19 -0.67 0.71", "force_constant_eV/Å²": 4.08, "own_wavenumber_cm⁻¹": 281, "quartiles_cm⁻¹": [140, 250, 360]}]}, {"atom": "F#2", "neighbours_Å": {"N#1": 1.439, "O#5": 2.462, "Si#3": 2.473, "Si#4": 2.569, "O#6": 2.623, "Si#7": 2.67, "O#10": 2.702, "O#8": 2.716, "O#12": 2.818, "O#11": 2.926, "O#9": 2.971, "Si#13": 2.978}, "principal_axes": [{"axis": "-0.93 0.09 0.35", "force_constant_eV/Å²": 32.5, "own_wavenumber_cm⁻¹": 682, "quartiles_cm⁻¹": [350, 480, 980]}, {"axis": "0.25 0.86 0.45", "force_constant_eV/Å²": 4.12, "own_wavenumber_cm⁻¹": 243, "quartiles_cm⁻¹": [180, 220, 270]}, {"axis": "0.25 -0.51 0.82", "force_constant_eV/Å²": 1.91, "own_wavenumber_cm⁻¹": 165, "quartiles_cm⁻¹": [120, 150, 180]}]}], "bonds_by_method_Å": {"N#1–F#2": {"r²SCAN": 1.439, "HSE06": 1.411, "PBEsol": 1.429, "RPBE": 1.448}}, "host_crystal": {"primitive_cell_Å": ["4.9192 0.0000 0.0000", "-2.4596 4.2602 0.0000", "0.0000 0.0000 5.4160"], "supercell_matrices": {"72 sites": [[-1, -2, -1], [1, 2, -1], [2, 0, -1]]}}, "run_times": ["r²SCAN relaxation, force constants and local modes, in VASP, in the small cell (73 atoms): 1,681 s on 16 vCPUs (AMD EPYC).", "HSE06 relaxation and displacements, in VASP, in the small cell (73 atoms): 1,486 s on 16 vCPUs (AMD EPYC).", "PBEsol relaxation and displacements, in VASP, in the small cell (73 atoms): 269 s on 16 vCPUs (AMD EPYC).", "RPBE relaxation and displacements, in VASP, in the small cell (73 atoms): 331 s on 16 vCPUs (Intel Xeon).", "r²SCAN single point at another spin, in VASP, in the small cell (73 atoms): 103 s on 16 vCPUs (AMD EPYC)."]}